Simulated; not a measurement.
{"material": "Cmcm SnSe(010) on F-43m BeSe(110)", "family": "junctions of semiconductors and insulators", "design": {"substrate": "BeSe", "film": "SnSe Cmcm", "fit": 1}, "method": "One abrupt interface between two stoichiometric slabs in vacuum, at 0 K, with the film strained to the substrate. Indices are on the axes of each space group's standard setting. Each crystal was relaxed beforehand in r²SCAN+rVV10 in VASP. The learned potential PET-MAD ranked its faces and endings, and with D3 chose the arrangement, and but for magnetic metals and some other magnets set the film's thinning and inner displacements and each slab's far face, which DFT holds as they are. r²SCAN+rVV10 in our DFT code (PAW, 480 eV, dipole correction) relaxed up to 6 Å on each side of the interface, and the same atoms of each slab alone, for up to three pairs of endings. The values are those of the pair with the highest work of separation less the cost of its two cuts, which is the potential's less what the bare slabs gain in DFT. Band edges are those of the unstrained bulk crystals in HSE06, plus any spin–orbit shift from r²SCAN in VASP, lined up by the atoms' potentials in each slab's middle, and followed to the interface along any field there.", "check_against_measurements": {"summary": "The valence offsets were compared with published measurements on 103 pairs, whatever face was measured, and the conduction offsets on 40, many of them derived from measured gaps. They were 0.91 and 0.93 eV off (root mean square). Half of the valence offsets were within 0.38 eV, but 19 missed by over 1 eV, and the worst by 3.9 eV. Sorted afterwards, those with a face that is said to be made neutral by a partly filled plane, or with a warning of a field, did no better than predicting no change, and those with a gap of over 6 eV were about 1.2 eV off. The work and the dipole are unchecked. About a fifth of the library was added after this comparison: most of its magnets, ordered alloys and semimetals, every crystal of over 24 atoms, and those with Pr, Nd or a noble gas.", "properties": {"valence offset": {"bar": "missed, with a mean error in a change of 0.92 eV, against a bar of 0.35 and 1.76 for predicting no change", "least_change_taken_as_resolved": "0.95 eV"}, "conduction offset": {"bar": "missed, with a mean error in a change of 0.70 eV, against a bar of 0.35 and 1.42 for predicting no change", "least_change_taken_as_resolved": "0.95 eV"}}}, "known_limit": "Our DFT code often warns that a k-mesh, which is shifted off Γ, lacks the crystal's symmetry. For 107 bulk crystals with that warning, the HSE06 gaps were within 0.1 eV of VASP's. Its effect on the slabs is untested.", "warnings": ["Nothing tests how far the two crystals would react in time, or whether this interface could be grown. Other faces, endings or oxygen contents can give very different values."], "caution": "Some of these results are doubtful; see the notes after them.", "substrate": {"formula": "BeSe", "space_group": "F-43m", "lattice_lengths_A": [5.156, 5.156, 5.156], "face": "(110)", "cells_in_the_ending": 1, "outer_planes_before_relaxing": "BeSe, BeSe at 1.8 Å", "on_the_relaxed_bare_face": "each element's outermost atom lies at a depth of 0.0 Å for Se and 0.5 Å for Be", "hse06_gap_eV": 3.34, "r2scan_rvv10_gap_without_spin_orbit_coupling_eV": 3.06, "spin_orbit_coupling_included": true, "bare_ionisation_energy_eV": 6.39, "bare_electron_affinity_eV": 3.05}, "film": {"formula": "SnSe", "space_group": "Cmcm", "lattice_lengths_A": [4.255, 11.738, 4.228], "face": "(010)", "cells_in_the_ending": 1, "outer_planes_before_relaxing": "SnSe, SnSe at 2.8 Å", "on_the_relaxed_bare_face": "each element's outermost atom lies at a depth of 0.0 Å for Sn and 0.2 Å for Se", "note": "The lattice lengths are the unstrained crystal's, and the bare levels the strained film's.", "hse06_gap_eV": 0.49, "r2scan_rvv10_gap_without_spin_orbit_coupling_eV": 0.32, "spin_orbit_coupling_included": true, "bare_ionisation_energy_eV": 4.49, "bare_electron_affinity_eV": 4.0}, "fit": "6 cells of SnSe(010) on 6 of BeSe(110), with [100] along [1-1-1], in 112.8 Å² and 216 atoms; the film is strained by +4.9% and −0.4% in the plane and −0.2% along its normal", "values": {"valence_offset_eV": 1.94, "conduction_offset_eV": -0.91, "work_of_separation_J_per_m2": 0.25, "shortest_distance_across_A": 3.45, "interface_dipole_eV": 0.04, "alignment": "straddling (type I), with the lower conduction edge in SnSe and the higher valence edge in SnSe"}, "standard_errors": {}, "definitions": {"valence_offset_eV": "The film's valence edge less the substrate's.", "conduction_offset_eV": "The film's conduction edge less the substrate's.", "work_of_separation_J_per_m2": "The energy to part the interface into two relaxed slabs, with the film still strained.", "shortest_distance_across_A": "The shortest distance between an atom of the substrate and one of the film.", "interface_dipole_eV": "How far joining raises the film's levels against the substrate's, from where a common vacuum level puts them."}, "search": ["the learned potential PET-MAD, with D3's dispersion, relaxed 32 placings, and has a work of separation of 0.28 J/m² for this one", "BeSe ends, before relaxing and in one cell of its face, in BeSe, BeSe at 1.8 Å", "SnSe ends, before relaxing and in one cell of its face, in SnSe, SnSe at 2.8 Å"], "other_endings": [], "bonding": "shortest distance across 3.45 Å (Sn–Se, the film's atom first); contacts within 1.17 times their covalent radii and 0.7 Å of both atoms' shortest: none", "structure": {"cell_A": [[7.291, 5.156, 0.0], [-7.291, 10.311, 0.0], [0.0, 0.0, 53.76]], "symbols": "Be Se Be Se Be Se Be Se Be Se Be Se Be Se Be Se Be Se Be Se Be Se Be Se Be Se Be Se Be Se Be Se Be Se Be Se Be Se Be Se Be Se Be Se Be Se Be Se Be Se Be Se Be Se Be Se Be Se Be Se Be Se Be Se Be Se Be Se Be Se Be Se Be Se Be Se Be Se Be Se Be Se Be Se Be Se Be Se Be Se Be Se Be Se Be Se Be Se Be Se Be Se Be Se Be Se Be Se Be Se Be Se Be Se Be Se Be Se Be Se Sn Se Se Sn Sn Se Se Sn Sn Se Se Sn Sn Se Se Sn Sn Se Se Sn Sn Se Se Sn Sn Se Se Sn Sn Se Se Sn Sn Se Se Sn Sn Se Se Sn Sn Se Se Sn Sn Se Se Sn Sn Se Se Sn Sn Se Se Sn Sn Se Se Sn Sn Se Se Sn Sn Se Se Sn Sn Se Se Sn Sn Se Se Sn Sn Se Se Sn Sn Se Se Sn Sn Se Se Sn Sn Se Se Sn Sn Se Se Sn", "substrate_atoms": 120, "positions_from_the_learned_potential_A": [[-1.82, 7.36, 7.19], [-3.64, 6.36, 6.64], [-3.64, 5.17, 8.52], [-1.82, 9.03, 8.58], [-1.82, 7.73, 10.41], [-3.64, 6.44, 10.39], [-3.65, 5.16, 12.21], [-1.82, 9.02, 12.21], [-1.82, 7.73, 14.04], [-3.65, 6.44, 14.04], [-3.65, 5.16, 15.86], [-1.82, 9.02, 15.86], [-1.82, 7.73, 17.68], [-3.65, 6.44, 17.68], [3.65, 10.31, 19.48], [-1.82, 9.02, 19.5], [-1.82, 7.74, 21.35], [-3.65, 6.46, 21.31], [3.65, 9.97, 22.69], [-1.83, 8.96, 23.21], [-1.82, 12.52, 7.19], [-3.64, 11.52, 6.64], [-3.64, 10.32, 8.52], [5.47, 3.87, 8.58], [-1.82, 12.88, 10.41], [-3.64, 11.59, 10.39], [-3.65, 10.31, 12.21], [5.47, 3.87, 12.21], [-1.82, 12.89, 14.04], [-3.65, 11.6, 14.04], [-3.65, 10.31, 15.86], [5.47, 3.87, 15.86], [-1.82, 12.89, 17.68], [-3.65, 11.6, 17.68], [-3.65, 10.31, 19.47], [-1.82, 14.18, 19.5], [-1.83, 12.89, 21.34], [-3.65, 11.61, 21.31], [-3.67, 9.96, 22.69], [-1.83, 14.11, 23.22], [1.82, 2.21, 7.19], [0.0, 1.21, 6.64], [0.0, 0.01, 8.52], [1.82, 3.87, 8.58], [1.82, 2.57, 10.41], [0.0, 1.28, 10.39], [0.0, 0.0, 12.21], [1.82, 3.87, 12.21], [1.82, 2.58, 14.04], [0.0, 1.29, 14.04], [0.0, 0.0, 15.86], [1.82, 3.87, 15.86], [1.82, 2.58, 17.68], [0.0, 1.29, 17.68], [0.0, 0.0, 19.47], [1.82, 3.86, 19.51], [1.82, 2.59, 21.35], [-0.0, 1.3, 21.31], [-0.0, 15.12, 22.69], [1.82, 3.78, 23.23], [1.82, 7.36, 7.19], [0.0, 6.36, 6.64], [0.0, 5.17, 8.52], [1.82, 9.03, 8.58], [1.82, 7.73, 10.41], [0.0, 6.44, 10.39], [0.0, 5.16, 12.21], [1.82, 9.02, 12.21], [1.82, 7.73, 14.04], [0.0, 6.44, 14.04], [0.0, 5.16, 15.86], [1.82, 9.02, 15.86], [1.82, 7.73, 17.68], [0.0, 6.44, 17.68], [-0.0, 5.16, 19.48], [1.82, 9.02, 19.51], [1.82, 7.75, 21.35], [0.0, 6.46, 21.32], [0.0, 4.81, 22.71], [1.83, 8.96, 23.23], [1.82, 12.52, 7.19], [0.0, 11.52, 6.64], [0.0, 10.32, 8.52], [-5.47, 9.03, 8.58], [1.82, 12.88, 10.41], [0.0, 11.59, 10.39], [0.0, 10.31, 12.21], [-5.47, 9.02, 12.21], [1.82, 12.89, 14.04], [-0.0, 11.6, 14.04], [-0.0, 10.31, 15.86], [-5.47, 9.02, 15.86], [1.82, 12.89, 17.68], [-0.0, 11.6, 17.68], [-0.0, 10.31, 19.47], [-5.47, 9.02, 19.5], [-5.47, 7.76, 21.35], [0.0, 11.61, 21.31], [0.0, 9.97, 22.7], [-5.48, 8.95, 23.24], [5.47, 7.36, 7.19], [3.65, 6.36, 6.64], [3.65, 5.17, 8.52], [-1.82, 3.87, 8.58], [5.47, 7.73, 10.41], [3.65, 6.44, 10.39], [3.65, 5.16, 12.21], [-1.82, 3.87, 12.21], [5.47, 7.73, 14.04], [3.65, 6.44, 14.04], [3.65, 5.16, 15.86], [-1.82, 3.87, 15.86], [5.47, 7.73, 17.68], [3.65, 6.44, 17.68], [3.64, 5.16, 19.48], [-1.82, 3.86, 19.51], [-1.82, 2.59, 21.36], [3.64, 6.46, 21.32], [3.63, 4.81, 22.71], [-1.82, 3.81, 23.23], [5.05, 5.84, 47.12], [-1.33, 3.9, 46.86], [5.32, 6.04, 44.42], [-1.66, 3.68, 44.18], [-0.37, 2.01, 41.16], [4.13, 7.78, 40.93], [-0.13, 2.2, 38.48], [3.88, 7.6, 38.24], [5.1, 5.88, 35.31], [-1.34, 3.91, 35.07], [5.34, 6.06, 32.62], [-1.58, 3.74, 32.38], [-0.47, 2.0, 29.33], [0.43, 5.21, 29.11], [-0.18, 2.2, 26.64], [3.75, 7.58, 26.4], [1.4, 3.26, 47.12], [2.31, 6.48, 46.86], [1.67, 3.47, 44.42], [1.99, 6.26, 44.18], [3.28, 4.59, 41.16], [0.48, 5.2, 40.93], [3.52, 4.77, 38.48], [0.24, 5.02, 38.24], [1.46, 3.3, 35.31], [2.31, 6.49, 35.07], [1.7, 3.49, 32.62], [2.06, 6.31, 32.38], [3.18, 4.57, 29.34], [4.08, 7.79, 29.11], [3.51, 4.77, 26.66], [0.14, 5.0, 26.42], [2.62, 9.27, 47.12], [-3.76, 7.34, 46.86], [2.89, 9.48, 44.42], [-4.09, 7.12, 44.18], [-2.8, 5.45, 41.16], [1.7, 11.22, 40.93], [-2.56, 5.63, 38.48], [1.45, 11.04, 38.24], [2.67, 9.32, 35.31], [-3.77, 7.35, 35.07], [2.91, 9.5, 32.62], [-4.01, 7.17, 32.38], [-2.9, 5.43, 29.34], [-1.99, 8.65, 29.3], [-2.58, 5.66, 26.66], [1.37, 11.04, 26.44], [-1.03, 6.7, 47.12], [-0.12, 9.92, 46.86], [-0.76, 6.9, 44.42], [-0.44, 9.7, 44.18], [0.85, 8.03, 41.16], [-1.95, 8.64, 40.93], [1.09, 8.21, 38.48], [-2.19, 8.46, 38.24], [-0.98, 6.74, 35.31], [-0.12, 9.93, 35.07], [-0.74, 6.92, 32.62], [-0.37, 9.75, 32.38], [0.76, 8.01, 29.41], [1.65, 11.23, 29.14], [1.0, 8.24, 26.74], [-2.23, 8.47, 26.58], [0.19, 12.71, 47.12], [-6.19, 10.78, 46.86], [0.46, 12.92, 44.42], [-6.52, 10.56, 44.18], [-5.23, 8.89, 41.16], [-0.73, 14.66, 40.93], [-4.99, 9.07, 38.48], [-0.98, 14.48, 38.24], [0.24, 12.75, 35.31], [-6.2, 10.79, 35.07], [0.48, 12.94, 32.62], [-6.45, 10.61, 32.38], [-5.32, 8.88, 29.43], [-4.42, 12.09, 29.08], [-5.02, 9.08, 26.78], [-1.02, 14.45, 26.5], [-3.46, 10.13, 47.12], [-2.55, 13.36, 46.86], [-3.19, 10.34, 44.42], [-2.87, 13.14, 44.18], [-1.58, 11.46, 41.16], [-4.38, 12.08, 40.93], [-1.34, 11.65, 38.48], [-4.62, 11.9, 38.24], [-3.41, 10.18, 35.31], [-2.55, 13.37, 35.07], [-3.17, 10.36, 32.62], [-2.8, 13.19, 32.38], [-1.68, 11.46, 29.35], [-0.78, 14.66, 29.22], [-1.37, 11.65, 26.66], [-4.73, 11.87, 26.37]], "relaxed_positions_A": [[-1.82, 7.36, 7.19], [-3.64, 6.36, 6.64], [-3.64, 5.17, 8.52], [-1.82, 9.03, 8.58], [-1.82, 7.73, 10.41], [-3.64, 6.44, 10.39], [-3.65, 5.16, 12.21], [-1.82, 9.02, 12.21], [-1.82, 7.73, 14.04], [-3.65, 6.44, 14.04], [-3.65, 5.16, 15.86], [-1.82, 9.02, 15.86], [-1.82, 7.73, 17.68], [-3.65, 6.44, 17.68], [3.65, 10.31, 19.49], [-1.82, 9.01, 19.5], [-1.82, 7.74, 21.36], [-3.64, 6.46, 21.32], [3.66, 9.98, 22.74], [-1.82, 8.96, 23.22], [-1.82, 12.52, 7.19], [-3.64, 11.52, 6.64], [-3.64, 10.32, 8.52], [5.47, 3.87, 8.58], [-1.82, 12.88, 10.41], [-3.64, 11.59, 10.39], [-3.65, 10.31, 12.21], [5.47, 3.87, 12.21], [-1.82, 12.89, 14.04], [-3.65, 11.6, 14.04], [-3.65, 10.31, 15.86], [5.47, 3.87, 15.86], [-1.82, 12.89, 17.68], [-3.65, 11.6, 17.68], [-3.65, 10.3, 19.48], [-1.82, 14.17, 19.5], [-1.83, 12.89, 21.36], [-3.65, 11.6, 21.31], [-3.66, 9.98, 22.73], [-1.83, 14.1, 23.22], [1.82, 2.21, 7.19], [0.0, 1.21, 6.64], [0.0, 0.01, 8.52], [1.82, 3.87, 8.58], [1.82, 2.57, 10.41], [0.0, 1.28, 10.39], [0.0, 0.0, 12.21], [1.82, 3.87, 12.21], [1.82, 2.58, 14.04], [0.0, 1.29, 14.04], [0.0, 0.0, 15.86], [1.82, 3.87, 15.86], [1.82, 2.58, 17.68], [0.0, 1.29, 17.68], [-0.0, -0.0, 19.48], [1.82, 3.86, 19.5], [1.82, 2.59, 21.37], [-0.0, 1.3, 21.31], [-0.0, 15.12, 22.73], [1.82, 3.78, 23.24], [1.82, 7.36, 7.19], [0.0, 6.36, 6.64], [0.0, 5.17, 8.52], [1.82, 9.03, 8.58], [1.82, 7.73, 10.41], [0.0, 6.44, 10.39], [0.0, 5.16, 12.21], [1.82, 9.02, 12.21], [1.82, 7.73, 14.04], [0.0, 6.44, 14.04], [0.0, 5.16, 15.86], [1.82, 9.02, 15.86], [1.82, 7.73, 17.68], [0.0, 6.44, 17.68], [-0.0, 5.15, 19.49], [1.82, 9.01, 19.5], [1.83, 7.74, 21.37], [0.0, 6.45, 21.32], [0.01, 4.83, 22.76], [1.83, 8.95, 23.24], [1.82, 12.52, 7.19], [0.0, 11.52, 6.64], [0.0, 10.32, 8.52], [-5.47, 9.03, 8.58], [1.82, 12.88, 10.41], [0.0, 11.59, 10.39], [0.0, 10.31, 12.21], [-5.47, 9.02, 12.21], [1.82, 12.89, 14.04], [0.0, 11.6, 14.04], [0.0, 10.31, 15.86], [-5.47, 9.02, 15.86], [1.82, 12.89, 17.68], [0.0, 11.6, 17.68], [0.0, 10.31, 19.48], [-5.47, 9.01, 19.5], [-5.47, 7.75, 21.37], [0.0, 11.61, 21.31], [0.01, 9.98, 22.73], [-5.48, 8.95, 23.25], [5.47, 7.36, 7.19], [3.65, 6.36, 6.64], [3.65, 5.17, 8.52], [-1.82, 3.87, 8.58], [5.47, 7.73, 10.41], [3.65, 6.44, 10.39], [3.65, 5.16, 12.21], [-1.82, 3.87, 12.21], [5.47, 7.73, 14.04], [3.65, 6.44, 14.04], [3.65, 5.16, 15.86], [-1.82, 3.87, 15.86], [5.47, 7.73, 17.68], [3.65, 6.44, 17.68], [3.64, 5.15, 19.49], [-1.82, 3.86, 19.51], [-1.82, 2.59, 21.38], [3.65, 6.45, 21.32], [3.63, 4.82, 22.74], [-1.82, 3.8, 23.25], [5.0, 5.88, 47.09], [-1.39, 3.94, 46.83], [5.27, 6.08, 44.39], [-1.71, 3.73, 44.15], [-0.42, 2.05, 41.14], [4.08, 7.82, 40.9], [-0.18, 2.24, 38.45], [3.83, 7.64, 38.21], [5.05, 5.92, 35.28], [-1.39, 3.96, 35.04], [5.29, 6.1, 32.59], [-1.64, 3.78, 32.36], [-0.45, 2.01, 29.34], [0.43, 5.2, 29.09], [-0.16, 2.22, 26.63], [3.76, 7.6, 26.45], [1.35, 3.3, 47.09], [2.26, 6.52, 46.83], [1.62, 3.51, 44.39], [1.93, 6.3, 44.15], [3.22, 4.63, 41.14], [0.43, 5.24, 40.9], [3.46, 4.82, 38.45], [0.18, 5.06, 38.21], [1.4, 3.34, 35.28], [2.25, 6.53, 35.04], [1.64, 3.53, 32.59], [2.01, 6.35, 32.36], [3.19, 4.58, 29.33], [4.08, 7.78, 29.11], [3.5, 4.77, 26.64], [0.13, 5.02, 26.42], [2.56, 9.31, 47.09], [-3.82, 7.38, 46.83], [2.84, 9.52, 44.39], [-4.14, 7.16, 44.15], [-2.85, 5.49, 41.14], [1.65, 11.26, 40.9], [-2.61, 5.67, 38.45], [1.4, 11.08, 38.21], [2.62, 9.36, 35.28], [-3.82, 7.39, 35.04], [2.86, 9.54, 32.59], [-4.07, 7.21, 32.36], [-2.89, 5.42, 29.35], [-2.0, 8.64, 29.31], [-2.6, 5.65, 26.65], [1.37, 11.05, 26.46], [-1.08, 6.74, 47.09], [-0.17, 9.96, 46.83], [-0.81, 6.94, 44.39], [-0.5, 9.74, 44.15], [0.79, 8.07, 41.14], [-2.0, 8.68, 40.9], [1.03, 8.25, 38.45], [-2.25, 8.5, 38.21], [-1.03, 6.78, 35.28], [-0.18, 9.97, 35.04], [-0.79, 6.96, 32.59], [-0.42, 9.79, 32.36], [0.76, 8.01, 29.42], [1.65, 11.22, 29.14], [1.01, 8.24, 26.74], [-2.25, 8.47, 26.63], [0.13, 12.75, 47.09], [-6.25, 10.82, 46.83], [0.41, 12.96, 44.39], [-6.57, 10.6, 44.15], [-5.28, 8.93, 41.14], [-0.78, 14.7, 40.9], [-5.04, 9.11, 38.45], [-1.03, 14.52, 38.21], [0.19, 12.79, 35.28], [-6.25, 10.83, 35.04], [0.43, 12.98, 32.59], [-6.5, 10.65, 32.36], [-5.33, 8.87, 29.46], [-4.42, 12.09, 29.08], [-5.02, 9.08, 26.79], [-1.01, 14.46, 26.55], [-3.51, 10.17, 47.09], [-2.6, 13.4, 46.83], [-3.24, 10.38, 44.39], [-2.93, 13.18, 44.15], [-1.64, 11.51, 41.14], [-4.43, 12.12, 40.9], [-1.4, 11.69, 38.45], [-4.68, 11.94, 38.21], [-3.46, 10.22, 35.28], [-2.61, 13.41, 35.04], [-3.22, 10.4, 32.59], [-2.85, 13.23, 32.36], [-1.67, 11.46, 29.37], [-0.8, 14.66, 29.23], [-1.37, 11.66, 26.66], [-4.71, 11.87, 26.41]], "largest_force_eV_per_A": 0.053}, "notes_on_the_results": {"warnings": ["In the joined cell, through much of the slab of SnSe, some distances between neighbours have changed by about 0.3 Å beyond any strain, so it may no longer have the structure that is named."]}, "run_times": ["structure search with the learned potential PET-MAD and D3 (216 atoms): 472 s on 16 vCPUs (AMD EPYC).", "r²SCAN+rVV10 potentials and edges of a bulk crystal in our DFT code, 2 runs (2 to 4 atoms): 5 to 6 s each on 16 vCPUs (AMD EPYC, Intel Xeon).", "HSE06 band edges of a bulk crystal in our DFT code, 2 runs (2 to 4 atoms): 9 s each on 16 vCPUs (AMD EPYC).", "r²SCAN+rVV10 relaxation of a slab in our DFT code, 3 runs (96 to 216 atoms): 116 to 856 s each on 16 vCPUs (AMD EPYC, Intel Xeon).", "r²SCAN+rVV10 single point of a slab in our DFT code, 3 runs (96 to 216 atoms): 109 to 346 s each on 16 vCPUs (AMD EPYC, Intel Xeon)."]}